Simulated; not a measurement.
{"formula": "SrBAsO5", "space_group": "P3_121", "property": "orbital make-up of the electronic states", "method": {"name": "r²SCAN, with Löwdin's projections of the states", "program": "our DFT code", "known_error": "In our tests on 61 crystals, our DFT code and VASP agreed within 0.05 eV on a centre and 1 point on a share nine times in ten, but another choice of orbitals often changes a share by 10 to 60% of itself, and typically moves a centre by 0.1 eV, or by 0.3 for an early metal's d and 0.7 for a metal's p."}, "notes": ["Our DFT code projects the states on free atoms' orbitals, made orthogonal by Löwdin's method, and our own script averages over energy, so counts and shares are approximate.", "A shell's centre is the mean energy of the middle 80% of its filled states, over all its element's atoms, and its marks are the means around their 10% and 90% points. Its count includes its share of the bonds, so a formally empty shell has one too.", "What a shell has below the lowest energy that is counted, as in the 2s bands of N, O and F, is left out, so its count can be short.", "Energies are from the valence-band top, and states are counted down to −12 eV, or −17 for As 4s. A shell may have gaps between its marks, so its centre is a mean and needn't be a level. Weight in a distant band can pull a mark far out, and the centre too.", "The shares of the highest filled and the lowest empty state are means over any states that are degenerate with them. Those within 0.3 eV can differ, since a flatter band nearby can outweigh that state.", "The empty d shell of Sr is projected on for the shares, and not for the counts.", "The d shell of Sr is wide enough to take in part of the neighbours' states, so its weight in the filled states can be too high.", "The remaining notes are on the crystal's structure and ground state.", "The gap in r²SCAN is typically 20 to 30% too narrow, by our tests."], "caution": "Some of these results are doubtful; see the notes after them.", "structure": {"cell": {"a": 7.049, "c": 6.962}, "sites": [["Sr", "3a", 0.3933, 0, "1/3"], ["B", "3a", 0.8988, 0, "1/3"], ["As", "3b", 0.4105, 0, "5/6"], ["O", "3b", 0.9685, 0, "5/6"], ["O", "6c", 0.145, 0.6, 0.3284], ["O", "6c", 0.153, 0.3371, 0.0235]], "relaxed_in": "r²SCAN", "starting_structure": "a guess, made by putting other elements into another crystal's structure, and relaxing or resizing it with learned potentials"}, "values": {"filled_shells": {"B 2p": {"electrons_per_atom": 1.1, "centre_eV": -6.12, "lower_mark_eV": -8.5, "upper_mark_eV": -3.1}, "As 4s": {"electrons_per_atom": 0.5, "centre_eV": -9.06, "lower_mark_eV": -10.1, "upper_mark_eV": -6.2}, "As 4p": {"electrons_per_atom": 1.2, "centre_eV": -5.18, "lower_mark_eV": -7.8, "upper_mark_eV": -2.7}, "O 2p": {"electrons_per_atom": 5.0, "centre_eV": -3.03, "lower_mark_eV": -7.1, "upper_mark_eV": -1.1}}, "shares_within_0.3_eV_of_the_valence_band_top_percent": {"O 2p": 97, "Sr 4d": 1, "B 2p": 1, "the rest": 1}, "shares_within_0.3_eV_of_the_conduction_band_bottom_percent": {"As 4s": 22, "O 2p": 21, "Sr 4d": 1, "B 2p": 1, "the rest": 54}, "shares_of_the_highest_filled_state_percent": {"O 2p": 98, "Sr 4d": 1, "the rest": 1}, "shares_of_the_lowest_empty_state_percent": {"As 4s": 20, "O 2p": 18, "Sr 4d": 1, "B 2p": 1, "the rest": 59}}, "ground_state": {"method": "r²SCAN", "program": "our DFT code", "energy_above_hull_meV_per_atom": 0, "magnetic_order": "none"}, "notes_on_the_results": {"notes": ["The rest of the states lies in shells that aren't named, such as most elements' outer s, or in no orbital, as between the atoms. At the conduction-band bottom it is so large that the named shells are a poor description. Most metals' empty p shells aren't projected on, so their neighbours' counts and shares take in part of that weight."]}, "run_times": {"this_property": ["Our DFT code, r²SCAN single point with density of states, 2 runs (24 atoms, 4×4×4 k-mesh, 648-point k-mesh for the density of states): 38 to 41 s each on 16 vCPUs (AMD EPYC).", "Of these, the runs added for the analysis of the shells (methods run: r²SCAN) used 11 vCPU-minutes.", "Of these, the runs added for the analysis of the band edges (methods run: r²SCAN) used 10 vCPU-minutes.", "A calculation may also rest on runs that weren't added for it."]}}